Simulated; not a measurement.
{"property": "nucleation of a metal on a surface: a small cluster, flat against heaped", "metal": "Mg", "atoms": 2, "substrate": "θ-TaN(0001), with a full layer of NH in the places of the next N", "series": ["Mg clusters on θ-TaN(0001), with a full layer of NH in the places of the next N, by the number of atoms", "Clusters of 2 atoms on θ-TaN(0001), with a full layer of NH in the places of the next N, by the metal", "Clusters of 2 Mg atoms, by the substrate"], "slab": "The slab was cut from the bulk crystal, with 7 atomic layers, and Ta outermost on both sides before its top was covered. The lowest 3 are held at the bulk's places. Its cell has 108 atoms. θ-TaN has the structure of WC, and isn't the usual hexagonal phase, ε. Barrier films are mostly cubic or amorphous. The full, ordered layer is an idealised ending.", "method": "Plane-wave PAW DFT, with a dipole correction, a 3×3 k-mesh and 0.15 eV of Gaussian smearing, from which the energies are extrapolated to none. PBEsol (cutoff 510 eV) chose the structures. r²SCAN+rVV10 (510 eV) and RPBE (510 eV) relaxed those again wherever they give a value, with no wider search. All are on r²SCAN+rVV10's lattice. In the DFT code each final energy had a search for lower electronic states with collinear spins, which doesn't try every magnetic order. There is no spin–orbit, zero-point or thermal term, and no vibrations were calculated. The free atom is in each method's lowest state, which needn't be the real atom's.", "search": "The learned potentials PET-MAD-S v1.6.0 and PET-OMat-S v1.0.0 (with D3) and a third one relaxed 406 random, grown and altered starts, some of them as deep as the lone adatom, and any that split or came within 4.3 Å of its periodic image was dropped. PBEsol at 450 eV on a 2×2 k-mesh shifted off Γ began to relax 16 of their low structures, and went on with 10, of which 4 had the full settings. A potential also chose some of the relaxations' steps, but every structure here ends on DFT's own forces (at most 0.06 eV/Å, or 0.08 in the other relaxed methods).", "definitions": "A cluster is heaped if an atom sits on top of others, or stands over 1.2 Å above one and clearly further from the slab, so an upright one counts. Any other is called flat, and can be tilted, puckered or even three-dimensional. Either may be a saddle. One under which a bond of the slab has parted counts apart, as reacted. Reactions, alloying and defects weren't searched for. But for their difference, the energies are of the lower of flat and heaped, and a positive binding is a gain.", "known_errors": "This method missed our own marks against measurements. In r²SCAN+rVV10, dimers' binding on metals had a median error of 47% (0.09 eV; always guessing the measured median gives 34%), too strong in 6 of 14, with the right sign in 10 of 11 changes over 0.1 eV. Lone atoms' binding, nearly all on metals, had a median error of 26% (0.53 eV; always guessing the measured median gives 15%), too strong in 21 of 26, with the right sign in 48 of 62 changes over 0.1 eV. Whether the flat cluster of six is the lower gave the observed wetting in 50 of 59 pairs, and wrongly said 'wets' in 9 and 'does not wet' in 0, while guessing that metals alone are wetted gets 50. No nitride, silica or passivated face was among these. A search of twice the effort from another seed, on 25 random pairs of this sort, ended over 0.1 eV lower for 8 of 129 structures and as much higher for 1 (by at most 1.2 eV, or 11% of that one's binding against free atoms). It found 6 forms that the first hadn't, and missed 3. With a denser mesh (and a metal one layer thicker) or a wider sheet, the binding per atom of 12 clusters of four against free atoms moved by at most 0.09 eV (2%). Heaped less flat moved by at most 0.11 eV (10% of its mean size), but for one case whose new search missed the lowest heap, by 2.0 eV.", "doubts": ["Some of these results are doubtful; see the notes after them."], "energies_eV": {"heaped less flat, for the whole cluster (positive if flat is lower)": {"PBEsol": 1.04, "r²SCAN+rVV10": 1.25, "RPBE": 0.47}, "binding per atom, against lone adatoms": {"PBEsol": -0.04, "r²SCAN+rVV10": -0.05, "RPBE": -0.05}, "binding of the last atom, against a lone adatom": {"PBEsol": -0.09, "r²SCAN+rVV10": -0.09, "RPBE": -0.11}, "energy per atom over the bulk metal": {"PBEsol": 0.07, "r²SCAN+rVV10": -0.14, "RPBE": 0.34}, "binding per atom, against free atoms": {"PBEsol": 1.65, "r²SCAN+rVV10": 1.95, "RPBE": 0.99}}, "agreement_on_the_sign": {"heaped less flat, for the whole cluster (positive if flat is lower)": "all 3 methods agree", "binding per atom, against lone adatoms": "too close to tell, as a value is within 0.04 eV of zero"}, "structures_in_PBEsol": {"surface_cell_ang": [[10.15, 0.0], [-5.07, 8.79]], "flat": {"shape": "a line", "raised_atoms": 0, "distances_between_neighbours_ang": [2.95], "each_atom's_nearest_in_the_slab_ang": ["N 2.07, N 2.07, N 2.12, H 2.33, H 2.36", "N 2.07, N 2.07, N 2.12, H 2.33, H 2.36"], "heights_over_the_clean_slab's_highest_atom_but_H_ang": [1.33, 1.33], "largest_move_of_a_slab_atom_but_H_ang": 0.17, "bader_charge_e": 2.35, "atoms'_Hirshfeld_moments_muB": [0.0, 0.0], "moment_of_the_cell_muB": 0.0, "work_function_eV": 3.16, "binding_within_the_cluster_lifted_off_and_frozen_eV": 0.06, "binding_of_that_frozen_cluster_to_the_slab_eV": 3.24, "distance_to_its_periodic_image_ang": 7.7, "atoms_from_its_middle_ang": ["Mg 1.28 0.74 0.00", "Mg -1.28 -0.74 0.00"], "nearest_slab_atoms_ang": ["N 0.44 2.17 -1.23", "N -2.10 0.71 -1.23", "N -2.09 -2.20 -1.22", "N 2.95 0.71 -1.22", "N 0.48 -0.83 -1.19", "H -2.37 1.28 -0.41", "H 0.07 2.69 -0.42", "H 0.88 -1.52 -0.53", "H -2.42 -2.83 -0.47", "H 3.66 0.68 -0.47", "Ta -0.41 0.71 -2.53", "Ta -2.96 -0.75 -2.54", "Ta 2.13 2.19 -2.54", "Ta -0.42 -2.24 -2.56", "Ta 2.15 -0.75 -2.56", "H 3.00 3.63 -0.29", "H -4.65 -0.78 -0.29"]}, "heaped": {"shape": "a line", "raised_atoms": 1, "distances_between_neighbours_ang": [3.08], "each_atom's_nearest_in_the_slab_ang": ["N 2.05, N 2.05, N 2.05, H 2.36, H 2.36", "H 4.13"], "heights_over_the_clean_slab's_highest_atom_but_H_ang": [1.25, 4.33], "largest_move_of_a_slab_atom_but_H_ang": 0.1, "bader_charge_e": 1.21, "atoms'_Hirshfeld_moments_muB": [0.1, 0.3], "moment_of_the_cell_muB": 0.4, "work_function_eV": 2.77, "binding_within_the_cluster_lifted_off_and_frozen_eV": 0.12, "binding_of_that_frozen_cluster_to_the_slab_eV": 2.14, "distance_to_its_periodic_image_ang": 10.1, "atoms_from_its_middle_ang": ["Mg 0.01 0.00 -1.54", "Mg -0.01 0.00 1.54"], "nearest_slab_atoms_ang": ["N 1.71 0.00 -2.69", "N -0.84 -1.47 -2.69", "N -0.84 1.47 -2.69", "H -1.16 -2.02 -1.87", "H -1.16 2.02 -1.87", "H 2.34 0.00 -1.87", "Ta -1.70 0.00 -3.99", "Ta 0.86 -1.48 -3.99", "Ta 0.86 1.48 -3.99"]}}, "lone_adatom": {"binding_against_the_free_atom_eV": {"PBEsol": 1.69, "r²SCAN+rVV10": 2.0, "RPBE": 1.05}, "in_PBEsol": {"each_atom's_nearest_in_the_slab_ang": ["N 2.04, N 2.04, N 2.04"], "heights_over_the_clean_slab's_highest_atom_but_H_ang": [1.23], "largest_move_of_a_slab_atom_but_H_ang": 0.11, "bader_charge_e": 1.28, "atoms'_Hirshfeld_moments_muB": [-0.3], "moment_of_the_cell_muB": -0.4, "work_function_eV": 2.76}}, "free_atom's_unpaired_electrons": {"PBEsol": 0.0, "r²SCAN+rVV10": 0.0, "RPBE": 0.0}, "bulk_metal_cohesive_energy_eV": {"PBEsol": 1.72, "r²SCAN+rVV10": 1.82, "RPBE": 1.33}, "clean_slab_in_PBEsol": {"work_function_eV": 2.85}, "notes_on_the_results": {"doubts": ["The lone adatom is only metastable. A separate search found one that stretches or opens a bond of the surface, and is more strongly bound by 0.17 eV in RPBE (14% of its binding).", "The program questioned the state or energy of the lone adatom in r²SCAN+rVV10 (lower_energy_magnetic_state), the flat cluster in r²SCAN+rVV10 (unconfirmed_state), the heaped cluster in r²SCAN+rVV10 (lower_energy_magnetic_state) and the clean slab in r²SCAN+rVV10 (lower_energy_magnetic_state).", "The clean slab is magnetic in r²SCAN+rVV10, which may be an artefact, and the energies there include whatever of that magnetism the metal quenches."]}, "run_times": ["relaxations with a learned potential, and not DFT, 6 runs (109 to 110 atoms): 1 to 13 s each on one shared H100.", "search for a cluster's structures on the learned potential PET-MAD-S v1.6.0, 2 runs (109 to 110 atoms): 127 to 499 s each on 8 vCPUs (AMD EPYC, Intel Xeon).", "search for a cluster's structures on the learned potential PET-OMat-S v1.0.0, 2 runs (109 to 110 atoms): 77 to 421 s each on 8 vCPUs (AMD EPYC, Intel Xeon).", "PBEsol points of a first look at a cluster, in the DFT code, 6 runs (109 to 110 atoms): 11 to 16 s each on one H100.", "PBEsol points of a first look at a cluster (first steps chosen on PET-MAD-S v1.6.0, corrected to them), in the DFT code, 9 runs (109 to 110 atoms): 19 to 30 s each on one H100.", "PBEsol points of a first look at a cluster (first steps chosen on PET-OMat-S v1.0.0, corrected to them), in the DFT code, 7 runs (109 to 110 atoms): 16 to 25 s each on one H100.", "PBEsol points that relax a cluster (first steps chosen on PET-OMat-S v1.0.0, corrected to them), in the DFT code (110 atoms): 15 s on one H100.", "PBEsol points that relax a cluster, with the search for lower states (first steps chosen on PET-OMat-S v1.0.0, corrected to them), in the DFT code (110 atoms): 41 s on one H100.", "PBEsol points that relax a cluster, with the search for lower states, in the DFT code, 2 runs (110 atoms): 52 to 93 s each on one H100.", "PBEsol points that relax a cluster, with the search for lower states (first steps chosen on PET-MAD-S v1.6.0, corrected to them), in the DFT code, 2 runs (109 to 110 atoms): 98 to 143 s each on one H100.", "search for a cluster's structures at the lone adatom's depth, on the learned potential PET-MAD-S v1.6.0, 2 runs (110 atoms): 87 to 104 s each on 16 vCPUs (AMD EPYC).", "search for a cluster's structures at the lone adatom's depth, on the learned potential PET-OMat-S v1.0.0, 2 runs (110 atoms): 53 to 61 s each on 16 vCPUs (AMD EPYC).", "r²SCAN+rVV10 points that relax a cluster, with the search for lower states, in the DFT code (110 atoms): 158 s on one H100.", "RPBE points that relax a cluster, with the search for lower states, in the DFT code (110 atoms): 46 s on one H100.", "PBEsol single points of a cluster lifted off its slab, with the search for lower states, in the DFT code, 2 runs (2 atoms): 8 to 15 s each on one H100.", "r²SCAN+rVV10 points that relax a cluster, with the search for lower states (first steps chosen on PET-MAD-S v1.6.0, corrected to them), in the DFT code, 2 runs (109 to 110 atoms): 138 to 276 s each on one H100.", "RPBE points that relax a cluster, with the search for lower states (first steps chosen on PET-MAD-S v1.6.0, corrected to them), in the DFT code, 2 runs (109 to 110 atoms): 52 to 63 s each on one H100.", "r²SCAN+rVV10 relaxation of a clean slab (108 atoms): 5,467 s on 16 vCPUs (AMD EPYC).", "PBEsol relaxation of a clean slab, 2 runs (108 atoms): 94 to 536 s each on 16 vCPUs (AMD EPYC).", "test of whether clusters break a slab's bonds, on the learned potential PET-MAD-S v1.6.0 (112 atoms): 164 s on 4 vCPUs (AMD EPYC).", "test of whether clusters break a slab's bonds, on the learned potential PET-OMat-S v1.0.0 (112 atoms): 117 s on 4 vCPUs (Intel Xeon).", "drawing of a cluster's random starts, 8 runs (109 to 112 atoms): 2 to 5 s each on 4 vCPUs (AMD EPYC, Intel Xeon).", "RPBE relaxation of a clean slab, 2 runs (108 atoms): 120 to 1,288 s each on 16 vCPUs (AMD EPYC).", "PBEsol single point of a clean slab, with the search for lower states, in the DFT code (108 atoms): 505 s on 16 vCPUs (AMD EPYC).", "PBEsol states of a free atom in the DFT code (1 atoms): 8 s on 8 vCPUs (AMD EPYC).", "PBEsol relaxation of a bulk metal in the DFT code (2 atoms): 9 s on 8 vCPUs (AMD EPYC).", "r²SCAN+rVV10 single point of a clean slab, with the search for lower states, in the DFT code (108 atoms): 3,111 s on 16 vCPUs (AMD EPYC).", "r²SCAN+rVV10 states of a free atom in the DFT code (1 atoms): 47 s on 8 vCPUs (AMD EPYC).", "r²SCAN+rVV10 relaxation of a bulk metal in the DFT code (2 atoms): 13 s on 8 vCPUs (AMD EPYC).", "RPBE single point of a clean slab, with the search for lower states, in the DFT code (108 atoms): 939 s on 16 vCPUs (AMD EPYC).", "RPBE states of a free atom in the DFT code (1 atoms): 10 s on 8 vCPUs (AMD EPYC).", "RPBE relaxation of a bulk metal in the DFT code (2 atoms): 11 s on 8 vCPUs (AMD EPYC)."]}